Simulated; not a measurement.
{"series": "Pairs of Ca on a site of Al with a defect on a site of Al in α-Al2O3, at the charge -1", "what_changes": "the partner", "about": "These values are gathered from the members' own records, and the series may have further members that aren't given here. A pair of members is compared in the methods that have both. The methods disagree on it if two put it in opposite orders, each by more than any stated margin, and it's otherwise too close to tell if one is within that margin. Signs are counted likewise. A percentage is null where the mean size is within the margin. Agreement between methods doesn't show that they're right.", "quantities": [{"quantity": "the relaxation volume with the Fermi level tied to the valence band's edge, in Å³", "methods_and_checks": ["Plane-wave PAW DFT, from supercells' stresses, with each method on its own lattice. Against measurements, and as a share of their mean size, HSE06 missed the volumes of 12 dopants in Si, Ge, GaAs and diamond by 20% on average, the pressure shifts of 16 levels in Si, Ge, GaAs and InP by 19%, and the traceless dipoles of 6 defects in Si and diamond by 26%, with every clear sign right. Most of those levels' shifts are largely the band's own. No other host was checked, and so no oxide or nitride."], "members": [{"member": "C on a site of Al", "HSE06": 14.7, "DD-r²SCAN": 14.3, "r²SCAN": 14.4}, {"member": "Ca on a site of Al", "HSE06": 24.0, "DD-r²SCAN": 23.5, "r²SCAN": 23.8}, {"member": "Hf on a site of Al", "HSE06": 24.4, "DD-r²SCAN": 24.3, "r²SCAN": 24.3}, {"member": "La on a site of Al", "HSE06": 29.4, "DD-r²SCAN": 29.3, "r²SCAN": 29.6}, {"member": "Mg on a site of Al", "HSE06": 16.5, "DD-r²SCAN": 16.1, "r²SCAN": 16.3}, {"member": "Y on a site of Al", "HSE06": 24.9, "DD-r²SCAN": 24.6, "r²SCAN": 24.8}, {"member": "Zn on a site of Al", "HSE06": 17.4, "DD-r²SCAN": 17.1, "r²SCAN": 16.4}, {"member": "Zr on a site of Al", "HSE06": 25.1, "DD-r²SCAN": 25.1, "r²SCAN": 25.2}], "agreement": {"margin": 0.7, "all methods": {"on_each_member's_sign": {"agree": 8, "disagree": 0}, "on_each_pair's_order": {"agree": 23, "disagree": 0, "too_close_to_tell": 5}}, "DD-r²SCAN against HSE06": {"on_each_member's_sign": {"agree": 8, "disagree": 0}, "on_each_pair's_order": {"agree": 24, "disagree": 0, "too_close_to_tell": 4}, "mean_difference": -0.262, "mean_absolute_difference_as_percent_of_the_mean_size": 1.2, "mean_absolute_difference_in_changes_between_members_as_percent_of_their_mean_size": 3.5}, "r²SCAN against HSE06": {"on_each_member's_sign": {"agree": 8, "disagree": 0}, "on_each_pair's_order": {"agree": 23, "disagree": 0, "too_close_to_tell": 5}, "mean_difference": -0.2, "mean_absolute_difference_as_percent_of_the_mean_size": 1.2, "mean_absolute_difference_in_changes_between_members_as_percent_of_their_mean_size": 6.4}}}]}